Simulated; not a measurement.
{"film": "amorphous In–Ga–Zn oxide (In:Ga:Zn = 2:3:1)", "defect": "one H in an oxygen vacancy", "series": "Single H atoms in oxygen vacancies in amorphous In–Ga–Zn oxide (In:Ga:Zn = 2:3:1), from site to site", "method": "Plane-wave PAW DFT in our DFT code, at the one k-point (¼, ¼, ¼) and at the film's own fixed lattice. r²SCAN found the structures, with the middle of a smooth cutoff at 330 eV in the searches and then at 540 eV. HSE06, DD-PBE0 and HISS are single points at those structures, at 510 eV. DD-PBE0 has 1/ε∞ = 0.282 of exact exchange, by the film's calculated ε∞, and HISS is a double range-separated hybrid. An even number of electrons was relaxed without spin, and then tested for a lower magnetic state in r²SCAN, but in the hybrids only at saddles with a narrow gap. \"HSE06, relaxed\" is no single point, but has each structure converged again in HSE06. At each charge DFT relaxed starting structures about the site, and for a full shell that stayed there a learned potential proposed more. The lowest form at the site was taken, which needn't be the lowest in the cell. Where hops were searched, it then settled, step by step, into any lower minimum that it reaches with its electrons kept, either over less than 0.2 eV or, if that minimum is no hop away, by a way no higher than its lowest hop. Values are for the settled form unless they say otherwise. Only forms with the H on metal were searched, and a hydroxyl beside trapped electrons may lie lower. Further electrons count as the defect's if a metal within 4.2 Å of the H has a good share of them, so their trap may be a new bond beside it. Some starts at −1 moved metals or an O by 1 to 3 Å to make room for one, and how fast such a form arises is unknown. The learned potential followed up only the first round of those starts, and only where that gave a new or lower form. A hop moves an O or H by over 1.5 Å to another site, or changes what an H is bonded to. It keeps any trapped electrons at every minimum and saddle on its way, and in r²SCAN has a barrier back of at least 0.15 eV. Its barrier is r²SCAN's highest saddle over the start, with no zero-point energy or correction for images. Where it has several, those within 0.1 eV of that one were tested too, and some lower ones, as where its prefactor is large. Its rate adds the waiting time over any of them that lengthens the wait by a quarter or more in some method. An untested one may still be the slowest. A rate is along that one way, and counts no time in any minimum but the start. A hop's end may fall further. A single hop may be undone, so these aren't the activation energies of diffusion. Climbing-image nudged elastic bands (NEBs) ran towards the likeliest neighbouring minima. A saddle was sought at each hump, and any that converged was relaxed down both sides, until saddles, or NEBs with no hump, joined the two ends, or a few rounds had run. The lowest hops found are given, with each sort of end in turn. Rates are from harmonic transition-state theory with quantum modes and no thermal expansion, times Skodje and Truhlar's tunnelling factor for a parabolic barrier. A prefactor is one saddle's rate divided by exp(−barrier/kT), so it includes the zero-point energy, which the barrier leaves out. Every method's rate has r²SCAN's prefactor, in which any other mode within 15 cm⁻¹ of zero counts as 15. The modes are the whole cell's, at the lower cutoff. Structures and charges are r²SCAN's. In, Ga and Zn count as bonded to O within 2.65, 2.35 and 2.5 Å, and to H within 2.45, 2.2 and 2.25. A bond to O is broken or made if it passes that by 0.15 Å on both sides. Coordinates are in Å from the O, the vacant site, the H or the middle of two H.", "film's_making": "The film is modelled by 8 cubic, periodic and stoichiometric cells of 174 atoms, with no surface and no hydrogen of their own. A learned potential cooled each from a melt, at 10 K/ps from 1,900 to 700 K, at no pressure. r²SCAN relaxed the cells to zero pressure, though a cube keeps a shear stress of about 1 GPa, and aged them: it put a vacancy (neutral, and +2) or a proton at each O, or a hydride beside each metal atom, relaxed, undid that and relaxed again, and kept any form that was over 0.04 eV lower with no O–O or metal–metal bond. A wider search can still find lower ones. A sputtered or ALD film isn't made so, and its structure may differ.", "known_errors": "At 34 sites r²SCAN's search was repeated with twice the effort and another seed. Of their 50 lowest barriers, 37 stayed within 0.05 eV. The rest moved by a median of 24%, and three several-fold, mostly as the defect began in another form. At the full cutoff and with opposite finite differences, 12 hops' r²SCAN prefactors moved by 0.08 of a decade (root mean square; 20%), but the harmonic approximation itself wasn't tested. Converged again in cells eight times as large, in r²SCAN at the lower cutoff, 61 barriers moved by 0.10 eV (root mean square; 12% of their mean), and most where the defect rearranges the film widely. Nine more had saddles whose filled level lay over r²SCAN's conduction edge or within 0.3 eV of it, and at least four of those ionised. Even with their electrons kept at the defect, the nine fell by 25% on average (17% in HSE06 at those structures), and two by over 75%. At the same structures, 31 r²SCAN barriers differed in VASP by 0.05 eV (root mean square; 6%). Against the RPA at the same structures, 36 barriers of defects with H were on average 12% lower in r²SCAN, and 7 to 8% in HSE06 and DD-PBE0, while HISS's scattered by 12%. For 24 of bare vacancies, the root mean square difference was 5% in HSE06 and DD-PBE0, 10% in r²SCAN and 14% in HISS.", "lab_check": "We found no measured barrier or rate that is known to be this defect's, so these values are unchecked. Models of films' anneals and transistors' drift that were built on like calculations have missed their tests against measurements.", "cell": {"atoms": "In24 Ga36 Zn12 O102", "side_Å": 13.04, "film's_density_g/cm³": 5.81}, "site": "cell 4, site 168 (In2Ga), an O that was chosen at random, apart from its cell's others", "charges": [{"charge": "+1", "start": {"vacant_O_site_in_the_perfect_film": {"its_metals_(and_how_many_O_each_has)": "Ga at 1.83 Å (4 O), In at 2.01 Å (4 O), In at 2.33 Å (6 O)", "Bader_charge_e": -1.3, "electron's_potential_energy_over_the_mean_at_O_eV": 0.05}, "hydrogen_is": "H on metal", "hydrogen": [{"nearest_O_Å": 2.621, "its_metals": "Ga at 1.67 Å (3 O), In at 1.82 Å (3 O)", "Bader_charge_e": -0.45}]}, "search": "36 relaxations at neighbouring places, 20 NEBs and 27 saddles", "hops": [{"hop": "from H on metal to a hydroxyl", "saddles_on_the_way": 1, "H_moves_Å": [2.24], "film's_change": {"furthest_move": "In by 0.43 Å"}, "saddle": {"its_unstable_mode_moves_most": "H", "hydrogen": [{"nearest_O_Å": 1.471, "its_metals": "In at 1.94 Å (3 O), Ga at 2.06 Å (3 O)", "Bader_charge_e": -0.11}], "atoms_within_3.5_Å_of_the_moving_H_xyz": "H 0.00 0.00 0.00; O -1.20 0.76 0.38; In 1.89 0.42 0.02; Ga 0.07 -1.98 -0.56; Zn -1.46 -0.61 1.74; In -1.92 0.45 -1.60; O -0.53 -2.43 1.21; O -1.51 -1.80 -1.47; O 0.01 -0.16 2.95; O 2.04 1.57 -1.76; O 2.33 1.74 1.53; O -0.64 0.89 -3.11; In -1.44 2.87 1.08", "imaginary_wavenumber_cm⁻¹": 1153}, "end": {"hydrogen_is": "a hydroxyl", "hydrogen": [{"nearest_O_Å": 0.975, "next_O_Å": 2.55, "between_those_O_Å": 2.92, "nearest_O's_metals": "Zn at 2.05 Å (4 O), In at 2.24 Å (5 O), In at 2.28 Å (5 O)", "Bader_charge_e": 0.54}], "trapped_electrons": {"of_the_highest_filled_level": "In with 3 O has 11% (and gains 0.65 e), Ga with 3 O has 10% (and gains 0.53 e)", "closest_of_those_metals": "In–Ga at 2.77 Å, against 3.47 in the perfect film"}}, "end_over_the_start_eV": {"r²SCAN": -0.12, "HSE06": -0.22, "DD-PBE0": -0.21, "HISS": -0.14, "HSE06, relaxed": -0.19}, "barrier_eV": {"r²SCAN": 0.87, "HSE06": 0.86, "DD-PBE0": 0.89, "HISS": 1.02, "HSE06, relaxed": 0.89}, "barrier's_range_across_methods": {"eV": 0.17, "percent_of_their_mean": 18}, "zero-point_change_eV": -0.07, "rates": {"100 °C": {"prefactor_THz": 38.0, "log10_of_the_rate_per_second": {"r²SCAN": 1.9, "HSE06": 2.0, "DD-PBE0": 1.6, "HISS": -0.2, "HSE06, relaxed": 1.6}, "range_in_decades": 2.2, "H's_rate_over_D's": 3.4}, "250 °C": {"prefactor_THz": 15.0, "log10_of_the_rate_per_second": {"r²SCAN": 4.8, "HSE06": 4.9, "DD-PBE0": 4.6, "HISS": 3.3, "HSE06, relaxed": 4.6}, "range_in_decades": 1.6, "H's_rate_over_D's": 2.2}, "400 °C": {"prefactor_THz": 10.0, "log10_of_the_rate_per_second": {"r²SCAN": 6.5, "HSE06": 6.6, "DD-PBE0": 6.4, "HISS": 5.3, "HSE06, relaxed": 6.4}, "range_in_decades": 1.2, "H's_rate_over_D's": 1.8}}}, {"hop": "from H on metal to a hydroxyl", "saddles_on_the_way": 1, "H_moves_Å": [3.25], "film's_change": {"furthest_move": "In by 0.38 Å"}, "saddle": {"its_unstable_mode_moves_most": "H", "hydrogen": [{"nearest_O_Å": 1.503, "its_metals": "Ga at 1.89 Å (3 O), In at 1.94 Å (4 O)", "Bader_charge_e": -0.08}], "atoms_within_3.5_Å_of_the_moving_H_xyz": "H 0.00 0.00 0.00; O 1.31 0.51 0.54; Ga -1.57 -0.82 -0.65; In -0.42 1.89 0.02; O -0.62 -2.03 -1.59; Ga 2.67 -0.36 -0.41; O -2.30 -1.26 1.11; O 2.13 -0.61 -2.11; In -0.92 -0.82 2.98; Zn 0.58 -1.30 -2.96; O 0.13 2.78 -1.84; O 0.54 3.01 1.39; O -1.71 1.08 2.73; O -2.71 2.07 0.21", "imaginary_wavenumber_cm⁻¹": 1271}, "end": {"hydrogen_is": "a hydroxyl", "hydrogen": [{"nearest_O_Å": 0.975, "next_O_Å": 1.94, "between_those_O_Å": 2.74, "nearest_O's_metals": "Ga at 1.94 Å (4 O), In at 2.34 Å (3 O), In at 2.41 Å (6 O)", "Bader_charge_e": 0.57}], "trapped_electrons": {"of_the_highest_filled_level": "In with 3 O has 17% (and gains 0.60 e), Ga with 3 O has 15% (and gains 0.51 e)", "closest_of_those_metals": "In–Ga at 2.71 Å, against 3.47 in the perfect film"}}, "end_over_the_start_eV": {"r²SCAN": -0.76, "HSE06": -0.86, "DD-PBE0": -0.84, "HISS": -0.74, "HSE06, relaxed": -0.83}, "barrier_eV": {"r²SCAN": 1.14, "HSE06": 1.24, "DD-PBE0": 1.31, "HISS": 1.58, "HSE06, relaxed": 1.27}, "barrier's_range_across_methods": {"eV": 0.44, "percent_of_their_mean": 34}, "zero-point_change_eV": -0.11, "rates": {"100 °C": {"prefactor_THz": 220.0, "log10_of_the_rate_per_second": {"r²SCAN": -1.0, "HSE06": -2.5, "DD-PBE0": -3.4, "HISS": -7.0, "HSE06, relaxed": -2.8}, "range_in_decades": 6.0, "H's_rate_over_D's": 4.1}, "250 °C": {"prefactor_THz": 54.0, "log10_of_the_rate_per_second": {"r²SCAN": 2.8, "HSE06": 1.7, "DD-PBE0": 1.1, "HISS": -1.5, "HSE06, relaxed": 1.5}, "range_in_decades": 4.3, "H's_rate_over_D's": 2.3}, "400 °C": {"prefactor_THz": 32.0, "log10_of_the_rate_per_second": {"r²SCAN": 5.0, "HSE06": 4.2, "DD-PBE0": 3.7, "HISS": 1.7, "HSE06, relaxed": 4.0}, "range_in_decades": 3.3, "H's_rate_over_D's": 1.9}}}, {"hop": "H moves among the metals", "saddles_on_the_way": 1, "H_moves_Å": [3.33], "film's_change": {"furthest_move": "Ga by 0.90 Å", "move_over_0.5_Å": "2 Ga and 2 O", "bonds_made": "1 In–O and 1 Ga–O"}, "saddle": {"its_unstable_mode_moves_most": "H", "hydrogen": [{"nearest_O_Å": 2.211, "its_metals": "Zn at 1.61 Å (3 O), Ga at 1.99 Å (3 O), In at 2.04 Å (4 O)", "Bader_charge_e": -0.44}], "atoms_within_3.5_Å_of_the_moving_H_xyz": "H 0.00 0.00 0.00; Zn -0.22 0.11 1.59; Ga 0.85 -1.70 -0.59; In -0.61 1.37 -1.39; O -0.39 -1.26 -1.78; O 0.64 2.15 0.18; O 0.68 -1.91 1.26; O -2.57 0.71 -1.49; O 1.27 0.71 2.70; In 2.70 1.66 0.27; O -1.61 -0.13 2.86", "imaginary_wavenumber_cm⁻¹": 328}, "end": {"hydrogen_is": "H on metal", "hydrogen": [{"nearest_O_Å": 2.39, "its_metals": "Zn at 1.57 Å (4 O), In at 2.00 Å (5 O)", "Bader_charge_e": -0.4}]}, "end_over_the_start_eV": {"r²SCAN": 1.6, "HSE06": 1.72, "DD-PBE0": 1.75, "HISS": 1.91, "HSE06, relaxed": 1.75}, "barrier_eV": {"r²SCAN": 2.03, "HSE06": 2.09, "DD-PBE0": 2.11, "HISS": 2.22, "HSE06, relaxed": 2.11}, "barrier's_range_across_methods": {"eV": 0.19, "percent_of_their_mean": 9}, "zero-point_change_eV": -0.03, "rates": {"100 °C": {"prefactor_THz": 29.0, "log10_of_the_rate_per_second": {"r²SCAN": -14.0, "HSE06": -14.7, "DD-PBE0": -15.0, "HISS": -16.6, "HSE06, relaxed": -15.1}, "range_in_decades": 2.5, "H's_rate_over_D's": 1.4}, "250 °C": {"prefactor_THz": 27.0, "log10_of_the_rate_per_second": {"r²SCAN": -6.2, "HSE06": -6.7, "DD-PBE0": -6.9, "HISS": -8.0, "HSE06, relaxed": -6.9}, "range_in_decades": 1.8, "H's_rate_over_D's": 1.4}, "400 °C": {"prefactor_THz": 26.0, "log10_of_the_rate_per_second": {"r²SCAN": -1.8, "HSE06": -2.2, "DD-PBE0": -2.4, "HISS": -3.2, "HSE06, relaxed": -2.4}, "range_in_decades": 1.4, "H's_rate_over_D's": 1.3}}}]}], "note_on_the_runs": "A run of rough relaxations has up to four, with the time of all and the steps of the longest.", "run_times": ["rough r²SCAN relaxations of a search, in our DFT code, 9 runs (174 atoms): 451 to 965 s each on 4 vCPUs (AMD EPYC, Intel Xeon).", "rough r²SCAN bands, with their saddles and descents, in our DFT code, 15 runs (174 atoms): 382 to 3,304 s each on 8 vCPUs (AMD EPYC, Intel Xeon).", "rough r²SCAN bands, with their saddles and descents, in our DFT code, 5 runs (174 atoms): 607 to 5,532 s each on 4 vCPUs (AMD EPYC, Intel Xeon).", "r²SCAN saddle search and single point, in our DFT code, 3 runs (174 atoms): 254 to 603 s each on 8 vCPUs (AMD EPYC, Intel Xeon).", "single points in HSE06, DD-PBE0, HISS, with the search for lower states, in our DFT code, 6 runs (174 atoms): 43 to 59 s each on one H100.", "HSE06 saddle search and single point, in our DFT code, 3 runs (174 atoms): 32 to 35 s each on one H100.", "r²SCAN relaxation and single point, in our DFT code, 3 runs (174 atoms): 204 to 478 s each on 8 vCPUs (AMD EPYC, Intel Xeon).", "HSE06 relaxation and single point, in our DFT code, 3 runs (174 atoms): 26 to 32 s each on one H100.", "the whole cell's rough r²SCAN force constants, by finite differences, in our DFT code, 4 runs (174 atoms): 202 to 226 s each on one H100."]}